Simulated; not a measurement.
{"material": "I4/mmm CaO₂(001) on Fm-3m K₂SnCl₆(100)", "family": "junctions of semiconductors and insulators", "design": {"substrate": "K2SnCl6", "film": "CaO2", "fit": 1}, "method": "One abrupt interface between two stoichiometric slabs in vacuum, at 0 K, with the film strained to the substrate. Indices are on the axes of each space group's standard setting. Each crystal was relaxed beforehand in r²SCAN+rVV10 in VASP. The learned potential PET-MAD ranked its faces and endings, and with D3 chose the arrangement, and but for magnetic metals and some other magnets set the film's thinning and inner displacements and each slab's far face, which DFT holds as they are. r²SCAN+rVV10 in our DFT code (PAW, 480 eV, dipole correction) relaxed up to 6 Å on each side of the interface, and the same atoms of each slab alone, for up to three pairs of endings. The values are those of the pair with the highest work of separation less the cost of its two cuts, which is the potential's less what the bare slabs gain in DFT. Band edges are those of the unstrained bulk crystals in HSE06, plus any spin–orbit shift from r²SCAN in VASP, lined up by the atoms' potentials in each slab's middle, and followed to the interface along any field there.", "check_against_measurements": {"summary": "The valence offsets were compared with published measurements on 103 pairs, whatever face was measured, and the conduction offsets on 40, many of them derived from measured gaps. They were 0.91 and 0.93 eV off (root mean square). Half of the valence offsets were within 0.38 eV, but 19 missed by over 1 eV, and the worst by 3.9 eV. Sorted afterwards, those with a face that is said to be made neutral by a partly filled plane, or with a warning of a field, did no better than predicting no change, and those with a gap of over 6 eV were about 1.2 eV off. The work and the dipole are unchecked. About a fifth of the library was added after this comparison: most of its magnets, ordered alloys and semimetals, every crystal of over 24 atoms, and those with Pr, Nd or a noble gas.", "properties": {"valence offset": {"bar": "missed, with a mean error in a change of 0.92 eV, against a bar of 0.35 and 1.76 for predicting no change", "least_change_taken_as_resolved": "0.95 eV"}, "conduction offset": {"bar": "missed, with a mean error in a change of 0.70 eV, against a bar of 0.35 and 1.42 for predicting no change", "least_change_taken_as_resolved": "0.95 eV"}}}, "known_limit": "Our DFT code often warns that a k-mesh, which is shifted off Γ, lacks the crystal's symmetry. For 107 bulk crystals with that warning, the HSE06 gaps were within 0.1 eV of VASP's. Its effect on the slabs is untested.", "warnings": ["Nothing tests how far the two crystals would react in time, or whether this interface could be grown. Other faces, endings or oxygen contents can give very different values."], "caution": "Some of these results are doubtful; see the notes after them.", "substrate": {"formula": "K2SnCl6", "space_group": "Fm-3m", "lattice_lengths_A": [9.881, 9.881, 9.881], "face": "(100)", "cells_in_the_ending": 1, "outer_planes_before_relaxing": "KCl, SnCl₄ at 2.5 Å (the cut goes through a plane of K₂Cl₂, and leaves it partly filled, with KCl)", "on_the_relaxed_bare_face": "each element's outermost atom lies at a depth of 0.0 Å for Cl, 0.6 Å for K and 2.5 Å for Sn", "hse06_gap_eV": 3.7, "r2scan_rvv10_gap_without_spin_orbit_coupling_eV": 2.86, "spin_orbit_coupling_included": true, "bare_ionisation_energy_eV": 6.92, "bare_electron_affinity_eV": 3.22}, "film": {"formula": "CaO2", "space_group": "I4/mmm", "lattice_lengths_A": [3.273, 3.273, 6.634], "face": "(001)", "cells_in_the_ending": 1, "outer_planes_before_relaxing": "O, Ca at 0.8 Å, O at 1.5 Å", "on_the_relaxed_bare_face": "each element's outermost atom lies at a depth of 0.0 Å for O and 0.8 Å for Ca", "note": "The lattice lengths are the unstrained crystal's, and the bare levels the strained film's.", "hse06_gap_eV": 5.11, "r2scan_rvv10_gap_without_spin_orbit_coupling_eV": 3.51, "spin_orbit_coupling_included": false, "bare_ionisation_energy_eV": 6.48, "bare_electron_affinity_eV": 1.37}, "fit": "9 cells of CaO₂(001) on 2 of K₂SnCl₆(100), with [010] along [001], in 97.6 Å² and 234 atoms; the film is strained by +0.6% and +0.6% in the plane and −0.4% along its normal", "values": {"valence_offset_eV": 0.64, "conduction_offset_eV": 2.06, "work_of_separation_J_per_m2": 0.19, "shortest_distance_across_A": 2.75, "interface_dipole_eV": 0.21, "alignment": "staggered (type II), with the lower conduction edge in K₂SnCl₆ and the higher valence edge in CaO₂"}, "standard_errors": {}, "definitions": {"valence_offset_eV": "The film's valence edge less the substrate's.", "conduction_offset_eV": "The film's conduction edge less the substrate's.", "work_of_separation_J_per_m2": "The energy to part the interface into two relaxed slabs, with the film still strained.", "shortest_distance_across_A": "The shortest distance between an atom of the substrate and one of the film.", "interface_dipole_eV": "How far joining raises the film's levels against the substrate's, from where a common vacuum level puts them."}, "search": ["the learned potential PET-MAD, with D3's dispersion, relaxed 32 placings, and has a work of separation of 0.20 J/m² for this one", "K₂SnCl₆ ends, before relaxing and in one cell of its face, in KCl, SnCl₄ at 2.5 Å (the cut goes through a plane of K₂Cl₂, and leaves it partly filled, with KCl)", "CaO₂ ends, before relaxing and in one cell of its face, in O, Ca at 0.8 Å, O at 1.5 Å"], "other_endings": [], "bonding": "shortest distance across 2.75 Å (O–Cl, the film's atom first); contacts within 1.17 times their covalent radii and 0.7 Å of both atoms' shortest: Ca–Cl 2.0 per nm² at 2.94 Å, O–K 4.1 per nm² at 2.98–3.09 Å", "structure": {"cell_A": [[6.987, 6.987, 0.0], [-6.987, 6.987, 0.0], [0.0, 0.0, 53.76]], "symbols": "K Cl Sn Cl Cl Cl Cl Cl K K Cl Sn Cl Cl Cl Cl Cl K K Cl Sn Cl Cl Cl Cl Cl K K Cl Sn Cl Cl Cl Cl Cl K K Cl Sn Cl Cl Cl Cl Cl K K Cl Sn Cl Cl Cl Cl Cl K K Cl Sn Cl Cl Cl Cl Cl K K Cl Sn Cl Cl Cl Cl Cl K O Ca O O Ca O O Ca O O Ca O O Ca O O Ca O O Ca O O Ca O O Ca O O Ca O O Ca O O Ca O O Ca O O Ca O O Ca O O Ca O O Ca O O Ca O O Ca O O Ca O O Ca O O Ca O O Ca O O Ca O O Ca O O Ca O O Ca O O Ca O O Ca O O Ca O O Ca O O Ca O O Ca O O Ca O O Ca O O Ca O O Ca O O Ca O O Ca O O Ca O O Ca O O Ca O O Ca O O Ca O O Ca O O Ca O O Ca O O Ca O O Ca O O Ca O O Ca O O Ca O O Ca O O Ca O", "substrate_atoms": 72, "positions_from_the_learned_potential_A": [[-3.55, 6.99, 7.38], [3.45, 3.49, 6.79], [-3.49, 10.48, 9.25], [1.78, 5.22, 9.32], [-1.77, 8.74, 9.26], [-5.21, 8.75, 9.33], [5.21, 5.22, 9.26], [-3.45, 10.48, 11.7], [0.01, 3.49, 11.74], [-3.49, 6.99, 11.84], [6.98, 6.99, 11.81], [0.0, 0.0, 14.25], [-1.72, 8.71, 14.25], [1.72, 5.26, 14.25], [5.26, 5.26, 14.25], [1.72, 1.72, 14.25], [0.0, 0.0, 16.68], [-3.49, 6.99, 16.72], [-0.0, 10.48, 16.72], [-3.49, 10.48, 16.75], [3.49, 3.49, 19.19], [1.77, 5.22, 19.19], [-1.77, 8.76, 19.19], [1.77, 1.77, 19.19], [5.22, 5.22, 19.19], [-3.47, 10.46, 21.63], [-0.02, 3.5, 21.63], [-3.51, 6.99, 21.74], [6.96, 6.99, 21.7], [6.96, 6.99, 24.12], [-1.7, 8.72, 24.31], [1.71, 5.25, 24.03], [-1.73, 12.24, 24.15], [1.7, 1.72, 24.14], [0.25, 6.97, 26.61], [0.07, 3.5, 26.22], [3.43, 6.99, 7.38], [3.45, 10.47, 6.79], [-3.49, 3.49, 9.25], [-5.21, 5.22, 9.32], [5.21, 8.74, 9.26], [1.77, 8.75, 9.33], [-1.77, 5.22, 9.26], [-3.45, 3.5, 11.7], [0.01, 10.48, 11.74], [3.5, 6.99, 11.84], [-0.01, 6.99, 11.81], [0.0, 6.99, 14.25], [5.26, 8.71, 14.25], [-5.26, 5.26, 14.25], [-1.72, 5.26, 14.25], [1.72, 8.71, 14.25], [0.0, 6.99, 16.68], [3.49, 6.99, 16.72], [-0.0, 3.49, 16.72], [-3.49, 3.49, 16.75], [3.49, 10.48, 19.19], [1.77, 12.2, 19.19], [-1.77, 1.77, 19.19], [1.77, 8.76, 19.19], [-1.77, 5.22, 19.19], [-3.47, 3.52, 21.63], [-0.02, 10.48, 21.64], [3.48, 6.99, 21.7], [-0.14, 7.01, 21.72], [0.02, 7.0, 24.14], [-1.72, 1.75, 24.14], [1.7, 12.26, 24.15], [-1.7, 5.28, 24.29], [1.71, 8.73, 24.05], [6.96, 7.0, 26.6], [0.07, 10.51, 26.23], [1.33, 6.99, 46.97], [3.66, 6.99, 46.14], [1.34, 6.99, 45.46], [3.65, 7.0, 43.62], [1.33, 7.0, 42.87], [3.67, 7.0, 42.13], [1.34, 7.0, 40.33], [3.67, 7.0, 39.58], [1.34, 7.0, 38.82], [3.67, 7.0, 37.02], [1.34, 7.0, 36.27], [3.67, 7.0, 35.52], [1.34, 7.0, 33.72], [3.64, 7.05, 32.96], [1.31, 7.1, 32.22], [3.64, 7.0, 30.23], [1.37, 7.02, 29.31], [3.65, 7.06, 28.72], [3.66, 9.32, 46.97], [-1.0, 2.33, 46.14], [3.67, 9.32, 45.46], [-1.01, 2.34, 43.62], [3.66, 9.33, 42.87], [-0.99, 2.34, 42.13], [3.67, 9.32, 40.33], [-0.99, 2.34, 39.58], [3.67, 9.32, 38.82], [-0.99, 2.34, 37.02], [3.67, 9.33, 36.27], [-0.99, 2.34, 35.52], [3.67, 9.32, 33.72], [-1.03, 2.37, 33.01], [3.61, 9.44, 32.22], [-1.0, 2.26, 30.3], [3.64, 9.35, 29.67], [-1.03, 2.5, 28.81], [-1.0, 4.66, 46.97], [1.33, 4.66, 46.14], [-0.99, 4.67, 45.46], [1.32, 4.67, 43.62], [-1.0, 4.67, 42.87], [1.34, 4.67, 42.13], [-0.99, 4.67, 40.33], [1.34, 4.67, 39.58], [-0.99, 4.67, 38.82], [1.34, 4.67, 37.02], [-0.99, 4.67, 36.27], [1.34, 4.67, 35.52], [-0.99, 4.67, 33.72], [1.32, 4.74, 33.01], [-1.05, 4.73, 32.23], [1.27, 4.76, 30.3], [-1.04, 4.72, 29.84], [1.38, 4.61, 28.8], [3.66, 4.66, 46.97], [-1.0, 11.65, 46.14], [3.67, 4.67, 45.46], [-1.01, 11.66, 43.62], [3.66, 4.67, 42.87], [-0.99, 11.65, 42.13], [3.67, 4.67, 40.33], [-0.99, 11.65, 39.58], [3.67, 4.67, 38.82], [-0.99, 11.65, 37.02], [3.67, 4.67, 36.27], [-0.99, 11.65, 35.52], [3.67, 4.67, 33.72], [-1.04, 11.71, 33.0], [3.61, 4.78, 32.22], [-0.98, 11.75, 30.3], [3.64, 4.69, 29.68], [-1.08, 11.57, 28.81], [5.99, 6.99, 46.97], [-5.65, 6.99, 46.14], [5.99, 6.99, 45.46], [-5.67, 7.0, 43.62], [5.98, 7.0, 42.87], [-5.65, 7.0, 42.13], [6.0, 7.0, 40.33], [-5.65, 7.0, 39.58], [6.0, 7.0, 38.82], [-5.65, 7.0, 37.02], [6.0, 7.0, 36.27], [-5.65, 7.0, 35.52], [6.0, 7.0, 33.72], [-5.71, 7.03, 32.94], [5.91, 7.1, 32.22], [-5.46, 7.03, 30.53], [5.92, 7.01, 29.34], [-5.74, 7.02, 29.05], [1.33, 2.33, 46.97], [-3.32, 9.32, 46.14], [1.34, 2.34, 45.46], [-3.34, 9.33, 43.62], [1.33, 2.34, 42.87], [-3.32, 9.32, 42.13], [1.34, 2.34, 40.33], [-3.32, 9.33, 39.58], [1.34, 2.34, 38.82], [-3.32, 9.32, 37.02], [1.34, 2.34, 36.27], [-3.32, 9.32, 35.52], [1.34, 2.34, 33.72], [-3.36, 9.34, 33.0], [1.25, 2.51, 32.24], [-3.35, 9.46, 30.4], [1.32, 2.35, 29.83], [-3.35, 9.28, 28.9], [-1.0, 9.32, 46.97], [1.33, 9.32, 46.14], [-0.99, 9.32, 45.46], [1.32, 9.33, 43.62], [-1.0, 9.33, 42.87], [1.34, 9.32, 42.13], [-0.99, 9.32, 40.33], [1.34, 9.33, 39.58], [-0.99, 9.32, 38.82], [1.34, 9.32, 37.02], [-0.99, 9.33, 36.27], [1.34, 9.32, 35.52], [-0.99, 9.32, 33.72], [1.31, 9.35, 33.01], [-1.07, 9.46, 32.23], [1.29, 9.25, 30.3], [-1.04, 9.33, 29.84], [1.34, 9.48, 28.8], [1.33, 11.65, 46.97], [-3.32, 4.66, 46.14], [1.34, 11.65, 45.46], [-3.34, 4.67, 43.62], [1.33, 11.66, 42.87], [-3.32, 4.67, 42.13], [1.34, 11.65, 40.33], [-3.32, 4.67, 39.58], [1.34, 11.65, 38.82], [-3.32, 4.67, 37.02], [1.34, 11.65, 36.27], [-3.32, 4.67, 35.52], [1.34, 11.65, 33.72], [-3.35, 4.72, 33.0], [1.22, 11.67, 32.23], [-3.35, 4.58, 30.4], [1.34, 11.7, 29.83], [-3.34, 4.76, 28.9], [-3.33, 6.99, 46.97], [-1.0, 6.99, 46.14], [-3.32, 6.99, 45.46], [-1.01, 7.0, 43.62], [-3.33, 7.0, 42.87], [-0.99, 7.0, 42.13], [-3.32, 7.0, 40.33], [-0.99, 7.0, 39.58], [-3.32, 7.0, 38.82], [-0.99, 7.0, 37.02], [-3.32, 7.0, 36.27], [-0.99, 7.0, 35.52], [-3.32, 7.0, 33.72], [-1.01, 7.04, 32.93], [-3.45, 7.07, 32.23], [-1.26, 7.03, 30.54], [-3.35, 7.03, 29.6], [-0.95, 7.03, 29.08]], "relaxed_positions_A": [[-3.55, 6.99, 7.38], [3.45, 3.49, 6.79], [-3.49, 10.48, 9.25], [1.78, 5.22, 9.32], [-1.77, 8.74, 9.26], [-5.21, 8.75, 9.33], [5.21, 5.22, 9.26], [-3.45, 10.48, 11.7], [0.01, 3.49, 11.74], [-3.49, 6.99, 11.84], [6.98, 6.99, 11.81], [0.0, 0.0, 14.25], [-1.72, 8.71, 14.25], [1.72, 5.26, 14.25], [5.26, 5.26, 14.25], [1.72, 1.72, 14.25], [0.0, 0.0, 16.68], [-3.49, 6.99, 16.72], [0.0, 10.48, 16.72], [-3.49, 10.48, 16.75], [3.49, 3.49, 19.19], [1.77, 5.22, 19.19], [-1.77, 8.76, 19.19], [1.77, 1.77, 19.19], [5.22, 5.22, 19.19], [-3.47, 10.46, 21.63], [-0.02, 3.5, 21.63], [-3.52, 6.99, 21.74], [6.96, 6.99, 21.69], [6.95, 7.0, 24.13], [-1.7, 8.72, 24.31], [1.71, 5.25, 24.01], [-1.73, 12.24, 24.14], [1.7, 1.72, 24.14], [0.26, 6.97, 26.61], [0.08, 3.49, 26.24], [3.43, 6.99, 7.38], [3.45, 10.47, 6.79], [-3.49, 3.49, 9.25], [-5.21, 5.22, 9.32], [5.21, 8.74, 9.26], [1.77, 8.75, 9.33], [-1.77, 5.22, 9.26], [-3.45, 3.5, 11.7], [0.01, 10.48, 11.74], [3.5, 6.99, 11.84], [-0.01, 6.99, 11.81], [0.0, 6.99, 14.25], [5.26, 8.71, 14.25], [-5.26, 5.26, 14.25], [-1.72, 5.26, 14.25], [1.72, 8.71, 14.25], [0.0, 6.99, 16.68], [3.49, 6.99, 16.72], [0.0, 3.49, 16.72], [-3.49, 3.49, 16.75], [3.49, 10.48, 19.19], [1.77, 12.2, 19.19], [-1.77, 1.77, 19.19], [1.77, 8.76, 19.19], [-1.77, 5.22, 19.19], [-3.48, 3.52, 21.63], [-0.02, 10.48, 21.64], [3.49, 6.99, 21.7], [-0.15, 7.01, 21.72], [0.02, 6.99, 24.14], [-1.72, 1.75, 24.13], [1.69, 12.26, 24.14], [-1.7, 5.28, 24.29], [1.71, 8.74, 24.03], [6.96, 7.0, 26.6], [0.08, 10.51, 26.25], [1.33, 6.99, 46.95], [3.66, 6.99, 46.13], [1.34, 6.99, 45.45], [3.65, 7.0, 43.61], [1.33, 7.0, 42.85], [3.67, 7.0, 42.12], [1.34, 7.0, 40.32], [3.67, 7.0, 39.56], [1.34, 7.0, 38.81], [3.67, 7.0, 37.01], [1.34, 7.0, 36.26], [3.67, 7.0, 35.51], [1.34, 7.0, 33.7], [3.63, 7.05, 32.92], [1.29, 7.09, 32.21], [3.64, 7.0, 30.25], [1.37, 7.01, 29.33], [3.65, 7.06, 28.74], [3.66, 9.32, 46.95], [-0.99, 2.33, 46.13], [3.67, 9.32, 45.45], [-1.01, 2.34, 43.61], [3.66, 9.33, 42.85], [-0.99, 2.34, 42.12], [3.67, 9.32, 40.32], [-0.99, 2.34, 39.56], [3.67, 9.32, 38.81], [-0.99, 2.34, 37.01], [3.67, 9.32, 36.26], [-0.99, 2.34, 35.51], [3.67, 9.32, 33.7], [-1.03, 2.37, 32.99], [3.6, 9.43, 32.22], [-1.0, 2.25, 30.31], [3.64, 9.34, 29.67], [-1.03, 2.5, 28.82], [-1.0, 4.66, 46.95], [1.34, 4.66, 46.13], [-0.99, 4.67, 45.45], [1.32, 4.67, 43.61], [-1.0, 4.67, 42.85], [1.34, 4.67, 42.12], [-0.99, 4.67, 40.32], [1.34, 4.67, 39.56], [-0.99, 4.67, 38.81], [1.34, 4.67, 37.01], [-0.99, 4.67, 36.26], [1.34, 4.67, 35.51], [-0.99, 4.67, 33.7], [1.32, 4.74, 32.98], [-1.04, 4.72, 32.22], [1.27, 4.77, 30.31], [-1.04, 4.72, 29.85], [1.37, 4.6, 28.82], [3.66, 4.66, 46.95], [-0.99, 11.65, 46.13], [3.67, 4.67, 45.45], [-1.01, 11.66, 43.61], [3.66, 4.67, 42.85], [-0.99, 11.65, 42.12], [3.67, 4.67, 40.32], [-0.99, 11.65, 39.56], [3.67, 4.67, 38.81], [-0.99, 11.65, 37.01], [3.67, 4.67, 36.26], [-0.99, 11.65, 35.51], [3.67, 4.67, 33.7], [-1.05, 11.71, 32.98], [3.6, 4.78, 32.22], [-0.97, 11.76, 30.31], [3.64, 4.69, 29.68], [-1.08, 11.57, 28.82], [5.99, 6.99, 46.95], [-5.65, 6.99, 46.13], [6.0, 6.99, 45.45], [-5.67, 7.0, 43.61], [5.99, 7.0, 42.85], [-5.65, 7.0, 42.12], [6.0, 7.0, 40.32], [-5.65, 7.0, 39.56], [6.0, 7.0, 38.81], [-5.65, 7.0, 37.01], [6.0, 7.0, 36.26], [-5.65, 7.0, 35.51], [6.0, 7.0, 33.7], [-5.71, 7.03, 32.91], [5.92, 7.09, 32.21], [-5.45, 7.03, 30.52], [5.92, 7.01, 29.34], [-5.75, 7.02, 29.05], [1.33, 2.33, 46.95], [-3.32, 9.32, 46.13], [1.34, 2.34, 45.45], [-3.34, 9.33, 43.61], [1.33, 2.34, 42.85], [-3.32, 9.32, 42.12], [1.34, 2.34, 40.32], [-3.32, 9.32, 39.56], [1.34, 2.34, 38.81], [-3.32, 9.32, 37.01], [1.34, 2.34, 36.26], [-3.32, 9.32, 35.51], [1.34, 2.34, 33.7], [-3.36, 9.35, 32.96], [1.24, 2.5, 32.23], [-3.35, 9.47, 30.42], [1.32, 2.34, 29.84], [-3.35, 9.28, 28.93], [-1.0, 9.32, 46.95], [1.34, 9.32, 46.13], [-0.99, 9.32, 45.45], [1.32, 9.33, 43.61], [-1.0, 9.33, 42.85], [1.34, 9.32, 42.12], [-0.99, 9.32, 40.32], [1.34, 9.32, 39.56], [-0.99, 9.32, 38.81], [1.34, 9.32, 37.01], [-0.99, 9.32, 36.26], [1.34, 9.32, 35.51], [-0.99, 9.32, 33.7], [1.31, 9.35, 32.99], [-1.06, 9.46, 32.23], [1.3, 9.24, 30.31], [-1.03, 9.33, 29.85], [1.32, 9.48, 28.82], [1.33, 11.65, 46.95], [-3.32, 4.66, 46.13], [1.34, 11.65, 45.45], [-3.34, 4.67, 43.61], [1.33, 11.66, 42.85], [-3.32, 4.67, 42.12], [1.34, 11.65, 40.32], [-3.32, 4.67, 39.56], [1.34, 11.65, 38.81], [-3.32, 4.67, 37.01], [1.34, 11.65, 36.26], [-3.32, 4.67, 35.51], [1.34, 11.65, 33.7], [-3.35, 4.73, 32.96], [1.21, 11.67, 32.22], [-3.35, 4.57, 30.42], [1.34, 11.7, 29.84], [-3.35, 4.76, 28.93], [-3.32, 6.99, 46.95], [-0.99, 6.99, 46.13], [-3.32, 6.99, 45.45], [-1.01, 7.0, 43.61], [-3.33, 7.0, 42.85], [-0.99, 7.0, 42.12], [-3.32, 7.0, 40.32], [-0.99, 7.0, 39.56], [-3.32, 7.0, 38.81], [-0.99, 7.0, 37.01], [-3.32, 7.0, 36.26], [-0.99, 7.0, 35.51], [-3.32, 7.0, 33.7], [-1.01, 7.04, 32.91], [-3.44, 7.07, 32.23], [-1.27, 7.03, 30.54], [-3.35, 7.03, 29.59], [-0.94, 7.02, 29.08]], "largest_force_eV_per_A": 0.059}, "notes_on_the_results": {"warnings": ["K₂SnCl₆'s bare levels, and so the dipole, are those of its partly filled plane, and may be far from a real surface's. So may the line-up, where the crystals hardly bond."]}, "run_times": ["structure search with the learned potential PET-MAD and D3 (234 atoms): 442 s on 16 vCPUs (Intel Xeon).", "r²SCAN+rVV10 potentials and edges of a bulk crystal in our DFT code, 2 runs (3 to 9 atoms): 4 to 5 s each on 16 vCPUs (AMD EPYC).", "HSE06 band edges of a bulk crystal in our DFT code, 2 runs (3 to 9 atoms): 6 to 8 s each on 16 vCPUs (AMD EPYC).", "r²SCAN+rVV10 relaxation of a slab in our DFT code, 3 runs (72 to 234 atoms): 72 to 373 s each on 16 vCPUs (Intel Xeon).", "r²SCAN+rVV10 single point of a slab in our DFT code, 3 runs (72 to 234 atoms): 23 to 205 s each on 16 vCPUs (AMD EPYC, Intel Xeon)."]}